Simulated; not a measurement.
{"formula": "MnFeNi6", "space_group": "P4/mmm", "property": "magnetic ground state among collinear orders", "method": {"name": "r²SCAN", "program": "dft", "known_error": "On metals of V to Ni other than oxides and halides in our tests, it told rightly whether a magnet has a net moment or is an antiferromagnet in 82 of 96, made strong magnets' net moments 14% too large on average, and gave moments to 13 of 22 that have no magnetic order. Its competing phases and elements may have used any of our builds. Put on one zero, their energies agreed within 0.13 meV per atom in nine of ten, but about one magnetic run in fifty ended in another state."}, "notes": ["The moments are spins alone, and a site's is that within a sphere whose radius is about 0.4 of its atom's shortest bond.", "A label such as Ni1 counts that element's sites, in the structure's order.", "Moments that are too large can reverse the polarisation's sign, as they do in iron.", "In our tests r²SCAN made most magnetic metals' net moments too large, a few by over half. A weak moment can be several times too large, and even a large one may not be real."], "caution": "Some of these results are doubtful; see the notes after them.", "structure": {"cell": {"a": 3.532, "c": 7.055}, "sites": [["Mn", "1a", 0, 0, 0], ["Fe", "1b", 0, 0, 0.5], ["Ni", "1c", 0.5, 0.5, 0], ["Ni", "1d", 0.5, 0.5, 0.5], ["Ni", "4i", 0, 0.5, 0.2549]], "relaxed_in": "r²SCAN", "starting_structure": "a guess, made by putting other elements into another crystal's structure, and relaxing or resizing it with learned potentials"}, "values": {"magnetic_order": "ferromagnetic", "kind_of_order_is_decided_in_this_method": true, "net_moment_μB_per_formula_unit": 10.84, "magnetisation_T": 1.44, "site_moments_μB": {"Mn": 3.56, "Fe": 3.16, "Ni1": 0.77, "Ni2": 0.78, "Ni3": 0.78}, "spin_polarisation_at_fermi_level_percent": -31, "list_of_orders": [{"order": "parallel spins", "energy_meV_per_magnetic_atom": 0}, {"order": "spins opposed in half of the Fe–Mn pairs at 3.53 Å and none of the Mn–Mn pairs at 3.53 Å", "energy_meV_per_magnetic_atom": 64}, {"order": "spins opposed in half of the Fe–Mn pairs at 3.53 Å and all of the Mn–Mn pairs at 3.53 Å", "energy_meV_per_magnetic_atom": 82}, {"order": "Fe opposed to Mn (spins opposed in all of the Fe–Mn pairs at 3.53 Å and none of the Mn–Mn pairs at 3.53 Å)", "energy_meV_per_magnetic_atom": 92}]}, "ground_state": {"method": "r²SCAN", "program": "dft", "energy_above_hull_meV_per_atom": 0}, "notes_on_the_results": {"notes": ["By their coarse meshes of k-points, the list's energies can be several meV off.", "The polarisation is averaged over about 0.1 eV, and is negative since it favours the minority spin.", "This is the lowest state found from 11 collinear starts. The list's distances and energies, per Mn or Fe or Ni atom, are from rougher runs with fewer k-points, on the structure relaxed from parallel spins. With the two compared states relaxed and with the full k-points, the best other state lies 63 meV per Mn or Fe or Ni atom higher. The list leaves out further states, from +111 up."]}}